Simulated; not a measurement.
{"material": "Pcca BiGaO₃(100) on Cmc2₁ Si₂N₂O(110)", "family": "junctions of semiconductors and insulators", "design": {"substrate": "Si2N2O", "film": "BiGaO3", "fit": 1}, "method": "One abrupt interface between two stoichiometric slabs in vacuum, at 0 K, with the film strained to the substrate. Indices are on the axes of each space group's standard setting. Each crystal was relaxed beforehand in r²SCAN+rVV10 in VASP. The learned potential PET-MAD ranked its faces and endings, and with D3 chose the arrangement, and but for magnetic metals and some other magnets set the film's thinning and inner displacements and each slab's far face, which DFT holds as they are. r²SCAN+rVV10 in our DFT code (PAW, 480 eV, dipole correction) relaxed up to 6 Å on each side of the interface, and the same atoms of each slab alone, for up to three pairs of endings. The values are those of the pair with the highest work of separation less the cost of its two cuts, which is the potential's less what the bare slabs gain in DFT. Band edges are those of the unstrained bulk crystals in HSE06, plus any spin–orbit shift from r²SCAN in VASP, lined up by the atoms' potentials in each slab's middle, and followed to the interface along any field there.", "check_against_measurements": {"summary": "The valence offsets were compared with published measurements on 103 pairs, whatever face was measured, and the conduction offsets on 40, many of them derived from measured gaps. They were 0.91 and 0.93 eV off (root mean square). Half of the valence offsets were within 0.38 eV, but 19 missed by over 1 eV, and the worst by 3.9 eV. Sorted afterwards, those with a face that is said to be made neutral by a partly filled plane, or with a warning of a field, did no better than predicting no change, and those with a gap of over 6 eV were about 1.2 eV off. The work and the dipole are unchecked. About a fifth of the library was added after this comparison: most of its magnets, ordered alloys and semimetals, every crystal of over 24 atoms, and those with Pr, Nd or a noble gas.", "properties": {"valence offset": {"bar": "missed, with a mean error in a change of 0.92 eV, against a bar of 0.35 and 1.76 for predicting no change", "least_change_taken_as_resolved": "0.95 eV"}, "conduction offset": {"bar": "missed, with a mean error in a change of 0.70 eV, against a bar of 0.35 and 1.42 for predicting no change", "least_change_taken_as_resolved": "0.95 eV"}}}, "warnings": ["Nothing tests how far the two crystals would react in time, or whether this interface could be grown. Other faces, endings or oxygen contents can give very different values."], "caution": "Some of these results are doubtful; see the notes after them.", "substrate": {"formula": "Si2N2O", "space_group": "Cmc2_1", "lattice_lengths_A": [8.874, 5.489, 4.849], "face": "(110)", "cells_in_the_ending": 1, "outer_planes_before_relaxing": "SiN, O at 0.6 Å, N at 1.2 Å, Si₂ at 1.6 Å", "on_the_relaxed_bare_face": "each element's outermost atom lies at a depth of 0.0 Å for N, 0.4 Å for Si and 0.5 Å for O", "hse06_gap_eV": 6.65, "r2scan_rvv10_gap_without_spin_orbit_coupling_eV": 5.54, "spin_orbit_coupling_included": false, "bare_ionisation_energy_eV": 7.83, "bare_electron_affinity_eV": 1.18}, "film": {"formula": "BiGaO3", "space_group": "Pcca", "lattice_lengths_A": [5.413, 5.143, 9.878], "face": "(100)", "cells_in_the_ending": 1, "outer_planes_before_relaxing": "O, O₂ at 0.5 Å, Bi₂Ga₂ at 1.4 Å, O₂ at 2.2 Å (the cut goes through a plane of O₂, and leaves it partly filled, with O)", "on_the_relaxed_bare_face": "each element's outermost atom lies at a depth of 0.0 Å for Bi, 0.1 Å for O and 1.3 Å for Ga", "note": "The lattice lengths are the unstrained crystal's, and the bare levels the strained film's.", "hse06_gap_eV": 2.94, "r2scan_rvv10_gap_without_spin_orbit_coupling_eV": 2.34, "spin_orbit_coupling_included": true, "bare_ionisation_energy_eV": 6.09, "bare_electron_affinity_eV": 3.14}, "fit": "1 cell of BiGaO₃(100) on 2 of Si₂N₂O(110), with [010] along [1-10], in 50.6 Å² and 150 atoms; the film is strained by +1.4% and −1.8% in the plane and +0.2% along its normal", "values": {"valence_offset_eV": 0.52, "conduction_offset_eV": -3.19, "work_of_separation_J_per_m2": 2.44, "shortest_distance_across_A": 1.62, "interface_dipole_eV": -1.22, "alignment": "straddling (type I), with the lower conduction edge in BiGaO₃ and the higher valence edge in BiGaO₃"}, "standard_errors": {}, "definitions": {"valence_offset_eV": "The film's valence edge less the substrate's.", "conduction_offset_eV": "The film's conduction edge less the substrate's.", "work_of_separation_J_per_m2": "The energy to part the interface into two relaxed slabs, with the film still strained.", "shortest_distance_across_A": "The shortest distance between an atom of the substrate and one of the film.", "interface_dipole_eV": "How far joining raises the film's levels against the substrate's, from where a common vacuum level puts them."}, "search": ["the learned potential PET-MAD, with D3's dispersion, relaxed 32 placings, and has a work of separation of 2.39 J/m² for this one", "Si₂N₂O ends, before relaxing and in one cell of its face, in SiN, O at 0.6 Å, N at 1.2 Å, Si₂ at 1.6 Å", "BiGaO₃ ends, before relaxing and in one cell of its face, in O, O₂ at 0.5 Å, Bi₂Ga₂ at 1.4 Å, O₂ at 2.2 Å (the cut goes through a plane of O₂, and leaves it partly filled, with O)"], "other_endings": [], "bonding": "shortest distance across 1.62 Å (O–Si, the film's atom first); contacts within 1.17 times their covalent radii and 0.7 Å of both atoms' shortest: O–Si 4.0 per nm² at 1.62–1.65 Å, Bi–N 4.0 per nm² at 2.24–2.25 Å", "structure": {"cell_A": [[0.0, 5.217, 0.0], [-9.698, 0.0, 0.0], [0.0, 0.0, 50.4]], "symbols": "N Si O N Si Si N O Si N N Si O N Si Si N O Si N N Si O N Si Si N O Si N N Si O N Si Si N O Si N N Si O N Si Si N O Si N N Si O N Si Si N O Si N N Si O N Si Si N O Si N N Si O N Si Si N O Si N O O O Bi Bi Ga Ga O O O O O O Bi Bi Ga Ga O O O O O O Bi Bi Ga Ga O O O O O O Bi Bi Ga Ga O O O O O O Bi Bi Ga Ga O O O O O O Bi Bi Ga Ga O O O O O O Bi Bi Ga Ga O O O", "substrate_atoms": 80, "positions_from_the_learned_potential_A": [[-4.12, 2.26, 6.92], [-2.62, 2.62, 7.33], [-2.03, 4.1, 7.44], [-1.67, 1.46, 8.07], [-9.67, 1.68, 8.32], [-2.42, 0.01, 8.59], [-4.1, 0.19, 8.88], [-4.63, 2.77, 9.55], [-0.0, 4.31, 10.0], [-1.68, 4.71, 10.06], [-4.1, 4.51, 11.54], [-2.43, 4.88, 11.6], [-2.17, 1.17, 12.13], [-1.68, 3.77, 12.69], [-0.0, 4.01, 13.01], [-2.43, 2.33, 13.25], [-4.1, 2.56, 13.56], [-4.59, 5.16, 14.12], [-0.0, 1.45, 14.66], [-1.68, 1.84, 14.72], [-4.1, 1.61, 16.2], [-2.43, 1.99, 16.27], [-2.17, 3.5, 16.8], [-1.68, 0.89, 17.36], [-0.0, 1.12, 17.68], [-2.43, 4.66, 17.92], [-4.1, 4.89, 18.23], [-4.59, 2.27, 18.79], [-9.7, 3.78, 19.33], [-1.67, 4.19, 19.4], [-4.09, 3.91, 20.85], [-2.42, 4.31, 20.94], [-2.19, 0.58, 21.55], [-1.66, 3.19, 22.0], [-9.69, 3.43, 22.34], [-2.41, 1.78, 22.63], [-4.06, 2.08, 22.98], [-4.56, 4.69, 23.33], [-0.04, 0.91, 24.01], [-1.65, 1.42, 24.13], [-8.97, 2.26, 6.92], [-7.47, 2.62, 7.33], [-6.88, 4.1, 7.44], [-6.52, 1.46, 8.07], [-4.82, 1.68, 8.32], [-7.27, 0.01, 8.59], [-8.95, 0.19, 8.88], [-9.48, 2.77, 9.55], [-4.85, 4.31, 10.0], [-6.53, 4.71, 10.06], [-8.95, 4.51, 11.54], [-7.28, 4.88, 11.6], [-7.02, 1.17, 12.13], [-6.52, 3.77, 12.69], [-4.85, 4.01, 13.01], [-7.27, 2.33, 13.25], [-8.95, 2.56, 13.56], [-9.44, 5.16, 14.12], [-4.85, 1.45, 14.66], [-6.52, 1.84, 14.72], [-8.95, 1.61, 16.2], [-7.27, 1.99, 16.27], [-7.02, 3.5, 16.8], [-6.52, 0.89, 17.36], [-4.85, 1.12, 17.68], [-7.27, 4.66, 17.92], [-8.95, 4.89, 18.23], [-9.44, 2.27, 18.79], [-4.85, 3.78, 19.32], [-6.52, 4.18, 19.39], [-8.94, 3.91, 20.87], [-7.27, 4.31, 20.94], [-7.05, 0.61, 21.49], [-6.51, 3.21, 22.04], [-4.84, 3.47, 22.33], [-7.25, 1.75, 22.63], [-8.91, 2.04, 22.98], [-9.52, 4.63, 23.41], [-4.85, 0.92, 23.97], [-6.49, 1.31, 24.09], [-3.12, 4.78, 43.41], [-5.85, 0.95, 43.36], [-0.33, 4.15, 43.48], [-7.04, 2.43, 42.63], [-2.02, 3.09, 43.03], [-0.09, 5.12, 41.98], [-4.61, 5.19, 42.48], [-5.4, 3.58, 41.91], [-0.24, 1.68, 41.81], [-8.33, 4.45, 41.08], [-3.97, 0.69, 40.87], [-6.73, 1.62, 40.61], [-1.49, 4.16, 40.91], [-4.87, 2.65, 39.9], [-9.63, 2.64, 39.83], [-2.57, 0.08, 39.82], [-7.33, 0.07, 39.78], [-6.43, 3.94, 38.94], [-1.73, 1.58, 39.14], [-8.45, 0.83, 38.48], [-3.44, 4.52, 38.38], [-5.47, 1.48, 37.97], [-0.61, 3.88, 37.97], [-7.09, 2.67, 37.13], [-2.24, 2.67, 37.13], [-9.46, 0.07, 37.12], [-4.61, 0.07, 37.14], [-5.46, 3.88, 36.29], [-0.63, 1.48, 36.28], [-8.42, 4.57, 35.75], [-3.54, 0.81, 35.79], [-6.49, 1.5, 35.25], [-1.64, 3.89, 35.26], [-4.87, 2.71, 34.41], [-0.02, 2.71, 34.42], [-2.5, 0.09, 34.42], [-7.35, 0.09, 34.41], [-6.49, 3.89, 33.57], [-1.64, 1.49, 33.58], [-8.39, 0.81, 33.04], [-3.57, 4.57, 33.08], [-5.47, 1.48, 32.55], [-0.61, 3.88, 32.54], [-7.09, 2.67, 31.7], [-2.24, 2.67, 31.7], [-9.46, 0.07, 31.7], [-4.61, 0.07, 31.71], [-5.46, 3.88, 30.87], [-0.63, 1.48, 30.86], [-8.41, 4.41, 30.44], [-3.44, 0.89, 30.47], [-6.58, 1.38, 29.95], [-1.79, 3.78, 29.63], [-5.15, 2.69, 28.9], [-9.62, 2.8, 29.03], [-2.69, 0.05, 29.01], [-7.43, 0.07, 29.0], [-6.88, 3.71, 28.22], [-1.89, 0.98, 27.5], [-9.03, 0.63, 28.29], [-4.18, 4.68, 28.16], [-6.43, 1.07, 27.23], [-0.64, 3.48, 26.84], [-7.2, 2.52, 25.84], [-2.52, 2.43, 25.91], [-0.33, 0.04, 26.91], [-5.19, 5.05, 26.68], [-5.3, 3.43, 25.89], [-9.16, 0.84, 25.51], [-4.16, 0.84, 25.46]], "relaxed_positions_A": [[-4.12, 2.26, 6.92], [-2.62, 2.62, 7.33], [-2.03, 4.1, 7.44], [-1.67, 1.46, 8.07], [-9.67, 1.68, 8.32], [-2.42, 0.01, 8.59], [-4.1, 0.19, 8.88], [-4.63, 2.77, 9.55], [-0.0, 4.31, 10.0], [-1.68, 4.71, 10.06], [-4.1, 4.51, 11.54], [-2.43, 4.88, 11.6], [-2.17, 1.17, 12.13], [-1.68, 3.77, 12.69], [-0.0, 4.01, 13.01], [-2.43, 2.33, 13.25], [-4.1, 2.56, 13.56], [-4.59, 5.16, 14.12], [-0.0, 1.45, 14.66], [-1.68, 1.84, 14.72], [-4.1, 1.61, 16.2], [-2.43, 1.99, 16.27], [-2.17, 3.5, 16.8], [-1.68, 0.89, 17.36], [-0.0, 1.12, 17.68], [-2.43, 4.66, 17.92], [-4.1, 4.89, 18.23], [-4.59, 2.27, 18.79], [-9.7, 3.78, 19.33], [-1.67, 4.19, 19.4], [-4.09, 3.92, 20.85], [-2.42, 4.32, 20.94], [-2.19, 0.59, 21.55], [-1.66, 3.2, 22.01], [-9.7, 3.44, 22.35], [-2.41, 1.78, 22.63], [-4.06, 2.08, 22.98], [-4.56, 4.68, 23.36], [-0.04, 0.91, 24.02], [-1.67, 1.41, 24.14], [-8.97, 2.26, 6.92], [-7.47, 2.62, 7.33], [-6.88, 4.1, 7.44], [-6.52, 1.46, 8.07], [-4.82, 1.68, 8.32], [-7.27, 0.01, 8.59], [-8.95, 0.19, 8.88], [-9.48, 2.77, 9.55], [-4.85, 4.31, 10.0], [-6.53, 4.71, 10.06], [-8.95, 4.51, 11.54], [-7.28, 4.88, 11.6], [-7.02, 1.17, 12.13], [-6.52, 3.77, 12.69], [-4.85, 4.01, 13.01], [-7.27, 2.33, 13.25], [-8.95, 2.56, 13.56], [-9.44, 5.16, 14.12], [-4.85, 1.45, 14.66], [-6.52, 1.84, 14.72], [-8.95, 1.61, 16.2], [-7.27, 1.99, 16.27], [-7.02, 3.5, 16.8], [-6.52, 0.89, 17.36], [-4.85, 1.12, 17.68], [-7.27, 4.66, 17.92], [-8.95, 4.89, 18.23], [-9.44, 2.27, 18.79], [-4.85, 3.78, 19.32], [-6.52, 4.18, 19.4], [-8.94, 3.92, 20.87], [-7.27, 4.32, 20.95], [-7.05, 0.61, 21.49], [-6.52, 3.22, 22.04], [-4.85, 3.47, 22.34], [-7.25, 1.76, 22.63], [-8.92, 2.04, 22.99], [-9.51, 4.63, 23.44], [-4.86, 0.92, 23.98], [-6.49, 1.3, 24.1], [-3.12, 4.78, 43.4], [-5.85, 0.95, 43.35], [-0.33, 4.15, 43.48], [-7.04, 2.43, 42.62], [-2.02, 3.09, 43.02], [-0.1, 5.12, 41.97], [-4.61, 5.19, 42.47], [-5.41, 3.58, 41.9], [-0.24, 1.68, 41.8], [-8.33, 4.45, 41.07], [-3.97, 0.69, 40.86], [-6.73, 1.62, 40.6], [-1.5, 4.16, 40.9], [-4.87, 2.65, 39.89], [-9.63, 2.64, 39.82], [-2.58, 0.08, 39.81], [-7.33, 0.07, 39.77], [-6.43, 3.94, 38.93], [-1.73, 1.58, 39.14], [-8.45, 0.83, 38.47], [-3.44, 4.52, 38.37], [-5.47, 1.48, 37.96], [-0.61, 3.88, 37.96], [-7.09, 2.67, 37.12], [-2.24, 2.67, 37.12], [-9.47, 0.07, 37.11], [-4.62, 0.07, 37.13], [-5.47, 3.88, 36.28], [-0.63, 1.48, 36.27], [-8.42, 4.57, 35.74], [-3.54, 0.81, 35.79], [-6.5, 1.5, 35.24], [-1.64, 3.89, 35.25], [-4.87, 2.71, 34.41], [-0.02, 2.71, 34.41], [-2.5, 0.09, 34.41], [-7.35, 0.09, 34.4], [-6.49, 3.89, 33.56], [-1.64, 1.49, 33.57], [-8.39, 0.81, 33.03], [-3.57, 4.57, 33.07], [-5.47, 1.48, 32.54], [-0.61, 3.88, 32.53], [-7.09, 2.67, 31.69], [-2.24, 2.67, 31.69], [-9.47, 0.07, 31.69], [-4.62, 0.07, 31.7], [-5.47, 3.88, 30.86], [-0.63, 1.48, 30.85], [-8.42, 4.42, 30.43], [-3.45, 0.9, 30.47], [-6.57, 1.37, 29.96], [-1.79, 3.79, 29.63], [-5.16, 2.68, 28.89], [-9.62, 2.82, 29.03], [-2.69, 0.06, 29.02], [-7.43, 0.07, 28.99], [-6.91, 3.69, 28.23], [-1.91, 1.0, 27.5], [-9.03, 0.65, 28.29], [-4.19, 4.7, 28.18], [-6.44, 1.04, 27.23], [-0.65, 3.5, 26.85], [-7.19, 2.51, 25.86], [-2.53, 2.46, 25.91], [-0.34, 0.07, 26.92], [-5.16, 5.05, 26.68], [-5.26, 3.4, 25.95], [-9.16, 0.86, 25.53], [-4.16, 0.84, 25.47]], "largest_force_eV_per_A": 0.06}, "notes_on_the_results": {"warnings": ["BiGaO₃'s bare levels, and so the dipole, are those of its partly filled plane, and may be far from a real surface's. So may the line-up, where the crystals hardly bond.", "The joined cell has rearranged, moving an atom of O in BiGaO₃ by 1.3 Å, and another search could end elsewhere.", "Alone, the slab of BiGaO₃ has rearranged, moving an atom of Bi by 1.3 Å. Its bare levels are that slab's, and the work is measured against it."]}, "run_times": ["structure search with the learned potential PET-MAD and D3 (150 atoms): 439 s on 16 vCPUs (AMD EPYC).", "r²SCAN+rVV10 potentials and edges of a bulk crystal in our DFT code, 2 runs (10 to 20 atoms): 7 to 12 s each on 16 vCPUs (AMD EPYC).", "HSE06 band edges of a bulk crystal in our DFT code (10 atoms): 7 s on 16 vCPUs (AMD EPYC).", "HSE06 band edges of a bulk crystal in our DFT code (20 atoms): 26 s on 60 vCPUs (AMD EPYC).", "r²SCAN+rVV10 relaxation of a slab in our DFT code, 3 runs (70 to 150 atoms): 38 to 490 s each on 16 vCPUs (AMD EPYC).", "r²SCAN+rVV10 single point of a slab in our DFT code, 3 runs (70 to 150 atoms): 33 to 143 s each on 16 vCPUs (AMD EPYC, Intel Xeon)."]}